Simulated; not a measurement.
{"material": "Pm-3m NbO(100) on C2/m Ga₂O₃(100)", "family": "metals on semiconductors and insulators", "design": {"substrate": "Ga2O3", "film": "NbO", "fit": 1}, "method": "One abrupt interface between two stoichiometric slabs in vacuum, at 0 K, with the film strained to the substrate. Indices are on the axes of each space group's standard setting. Each crystal was relaxed beforehand in r²SCAN+rVV10 in VASP. The learned potential PET-MAD ranked its faces and endings, and with D3 chose the arrangement, and but for magnetic metals and some other magnets set the film's thinning and inner displacements and each slab's far face, which DFT holds as they are. r²SCAN+rVV10 in our DFT code (PAW, 480 eV, dipole correction) relaxed up to 6 Å on each side of the interface, and the same atoms of each slab alone, for up to three pairs of endings. The values are those of the pair with the highest work of separation less the cost of its two cuts, which is the potential's less what the bare slabs gain in DFT. Band edges are those of the unstrained bulk crystals in HSE06, plus any spin–orbit shift from r²SCAN in VASP, lined up by the atoms' potentials in each slab's middle, and followed to the interface along any field there.", "check_against_measurements": {"summary": "The barriers were compared with published measurements on 249 pairs, whatever face was measured and with a pair's two barriers related by its measured gap, and were 0.45 eV off for electrons and 0.53 for holes (root mean square), with the largest misses on wide gaps. Their differences between two substrates under one metal beat predicting none, though for electrons only narrowly without the gaps of over 5 eV, but those between two metals on one substrate didn't: they were 0.44 eV off against 0.38, though 70% of those measured at 0.2 eV or more had the right sign. The works were compared with those of 62 pairs, mostly from liquid drops on ceramics or glass and then raised by 28% (the median by which the solid metals' calculated surface energies exceed their liquids' measured surface tensions), and were 0.76 J/m² too high on average, most of all on nitrides, SiC and diamond, and their differences were worse than predicting none (1.04 against 0.54 J/m²). The dipole is unchecked. Where two metals' barriers were calculated to differ by 0.65 eV or more, the measured difference was typically a third of that, so a ranking of metals is the calculation's, and may not hold in real contacts. The 25 electron barriers that were calculated at 0.6 eV or less, with 1.5 eV or more for holes, were 0.5 eV too low on average. About a fifth of the library was added after this comparison: most of its magnets, ordered alloys and semimetals, every crystal of over 24 atoms, and those with Pr, Nd or a noble gas. Eleven electron barriers with those metals, seven of them Cr's, were then 0.77 eV off, or 0.43 without Cr on BN, which was 2.2 eV too low. Three more were stopped unfinished.", "properties": {"electron barrier": {"bar": "missed, with an error in a change of substrate of 0.63 eV, against a bar of 0.40 and 1.31 for predicting no change", "least_change_taken_as_resolved": "0.65 eV"}, "hole barrier": {"bar": "missed, with an error in a change of substrate of 0.80 eV, against a bar of 0.40 and 1.71 for predicting no change", "least_change_taken_as_resolved": "0.8 eV"}}, "failed": {"a barrier's change between two metals on one substrate": "an error of 0.44 eV, against a bar of 0.40 and 0.38 for predicting no change", "work of separation": "an error in a change of 1.04 J/m², against a bar of 0.45 and 0.54 for predicting no change"}}, "warnings": ["Nothing tests how far the two crystals would react in time, or whether this interface could be grown. Other faces, endings or oxygen contents can give very different values."], "caution": "Some of these results are doubtful; see the notes after them.", "substrate": {"formula": "Ga2O3", "space_group": "C2/m", "lattice_lengths_A": [12.235, 3.04, 5.807], "face": "(100)", "cells_in_the_ending": 1, "outer_planes_before_relaxing": "GaO₂, Ga at 1.0 Å, O₂ at 2.1 Å", "on_the_relaxed_bare_face": "each element's outermost atom lies at a depth of 0.0 Å for O and 0.3 Å for Ga", "hse06_gap_eV": 4.17, "r2scan_rvv10_gap_without_spin_orbit_coupling_eV": 2.97, "spin_orbit_coupling_included": true, "bare_ionisation_energy_eV": 8.14, "bare_electron_affinity_eV": 3.97}, "film": {"formula": "NbO", "space_group": "Pm-3m", "lattice_lengths_A": [4.208, 4.208, 4.208], "face": "(100)", "cells_in_the_ending": 1, "outer_planes_before_relaxing": "Nb₂O, NbO₂ at 2.1 Å", "on_the_relaxed_bare_face": "each element's outermost atom lies at a depth of 0.0 Å for O and 0.8 Å for Nb", "note": "The lattice lengths are the unstrained crystal's, and the bare levels the strained film's.", "bare_work_function_eV": 3.1}, "fit": "2 cells of NbO(100) on 2 of Ga₂O₃(100), with [01-1] along [001], in 35.3 Å² and 116 atoms; the film is strained by +2.1% and −2.4% in the plane and +0.1% along its normal", "values": {"electron_barrier_eV": -0.29, "hole_barrier_eV": 4.45, "work_of_separation_J_per_m2": 2.59, "shortest_distance_across_A": 2.13, "interface_dipole_eV": -0.59}, "standard_errors": {"electron_barrier_eV": 0.29, "hole_barrier_eV": 0.29, "interface_dipole_eV": 0.29}, "definitions": {"electron_barrier_eV": "The substrate's conduction edge less the Fermi level.", "hole_barrier_eV": "The Fermi level less the substrate's valence edge.", "work_of_separation_J_per_m2": "The energy to part the interface into two relaxed slabs, with the film still strained.", "shortest_distance_across_A": "The shortest distance between an atom of the substrate and one of the film.", "interface_dipole_eV": "How far joining raises the film's levels against the substrate's, from where a common vacuum level puts them.", "standard_errors": "Rough allowances for tied endings, a field in a slab, charge in r²SCAN's bands or a semimetal's gap on the k-mesh. They aren't statistical, and leave out the method's own error."}, "search": ["the learned potential PET-MAD, with D3's dispersion, relaxed 32 placings of 2 pairs of endings, and has a work of separation of 2.88 J/m² for this one", "Ga₂O₃ ends, before relaxing and in one cell of its face, in GaO₂, Ga at 1.0 Å, O₂ at 2.1 Å", "NbO ends, before relaxing and in one cell of its face, in Nb₂O, NbO₂ at 2.1 Å"], "other_endings": ["in the same DFT with NbO ending in NbO₂, Nb₂O at 2.1 Å, which ranks 1.13 J/m² behind: electron barrier 0.11 eV, hole barrier 4.06 eV, dipole −1.04 eV and work of separation 1.53 J/m², with a bare work function of 3.04 eV for NbO and O–Ga nearest across (its joined cell's furthest atom, of O, moved 0.16 Å; less sure, for charge in r²SCAN's own bands)"], "bonding": "shortest distance across 2.13 Å (O–Ga, the film's atom first); contacts within 1.17 times their covalent radii and 0.7 Å of both atoms' shortest: O–Ga 2.8 per nm² at 2.13 Å, Nb–O 11.3 per nm² at 2.22–2.23 Å", "structure": {"cell_A": [[0.0, 5.807, 0.0], [-6.079, 0.0, 0.0], [0.0, 0.0, 48.0]], "symbols": "O O Ga Ga O O Ga Ga O O O O Ga Ga O O Ga Ga O O O O Ga Ga O O Ga Ga O O O O Ga Ga O O Ga Ga O O O O Ga Ga O O Ga Ga O O O O Ga Ga O O Ga Ga O O O O Ga Ga O O Ga Ga O O O O Ga Ga O O Ga Ga O O Nb O O Nb Nb O Nb O O Nb Nb O Nb O O Nb Nb O Nb O O Nb Nb O Nb O O Nb Nb O Nb O O Nb Nb O", "substrate_atoms": 80, "positions_from_the_learned_potential_A": [[-1.52, 1.22, 6.68], [-1.52, 4.52, 6.7], [-3.04, 5.78, 6.96], [-1.52, 2.87, 7.56], [-3.04, 2.85, 8.62], [-3.04, 5.8, 8.85], [-1.52, 5.77, 9.87], [-0.0, 2.96, 10.57], [-1.52, 4.15, 10.71], [-1.52, 1.57, 10.78], [-3.04, 2.75, 12.6], [-0.0, 0.14, 12.68], [-1.52, 1.35, 12.76], [-3.04, 4.34, 13.57], [-1.52, 4.3, 14.61], [-1.52, 1.48, 14.69], [-3.04, 1.44, 15.73], [-1.52, 4.43, 16.54], [-3.04, 5.64, 16.62], [-3.04, 3.03, 16.71], [-1.52, 4.21, 18.54], [-1.52, 1.6, 18.62], [-3.04, 2.81, 18.7], [-1.52, 5.8, 19.51], [-3.04, 5.76, 20.55], [-3.04, 2.94, 20.64], [-1.52, 2.9, 21.67], [-0.0, 0.08, 22.48], [-1.52, 1.29, 22.56], [-1.52, 4.49, 22.65], [-3.05, 5.65, 24.52], [-6.07, 3.05, 24.61], [-1.52, 4.25, 24.59], [-3.08, 1.44, 25.45], [-1.52, 1.42, 26.47], [-1.52, 4.37, 26.54], [-3.02, 4.34, 27.55], [-1.52, 1.44, 28.32], [-2.96, 2.79, 28.58], [-2.96, 0.08, 28.59], [-4.56, 1.22, 6.68], [-4.56, 4.52, 6.7], [-0.0, 5.78, 6.96], [-4.56, 2.87, 7.56], [-0.0, 2.85, 8.62], [-0.0, 5.8, 8.85], [-4.56, 5.77, 9.87], [-3.04, 2.96, 10.57], [-4.56, 4.15, 10.71], [-4.56, 1.57, 10.78], [-6.08, 2.75, 12.6], [-3.04, 0.14, 12.68], [-4.56, 1.35, 12.76], [-6.08, 4.34, 13.57], [-4.56, 4.3, 14.61], [-4.56, 1.48, 14.69], [-6.08, 1.44, 15.73], [-4.56, 4.43, 16.54], [-6.08, 5.64, 16.62], [-6.08, 3.03, 16.71], [-4.56, 4.21, 18.54], [-4.56, 1.6, 18.62], [-6.08, 2.81, 18.7], [-4.56, 5.8, 19.51], [-6.08, 5.76, 20.55], [-6.08, 2.94, 20.64], [-4.56, 2.9, 21.67], [-3.04, 0.08, 22.48], [-4.56, 1.29, 22.56], [-4.56, 4.49, 22.65], [-6.07, 5.65, 24.52], [-3.06, 3.05, 24.61], [-4.56, 4.27, 24.6], [-6.04, 1.44, 25.46], [-4.56, 1.42, 26.62], [-4.56, 4.37, 26.6], [-0.02, 4.35, 27.55], [-4.56, 1.44, 28.57], [-0.08, 2.79, 28.58], [-0.08, 0.09, 28.59], [-1.51, 4.35, 41.19], [-3.03, 2.89, 41.32], [-3.03, 5.79, 41.32], [-3.02, 5.79, 39.29], [-3.04, 2.89, 39.29], [-4.55, 4.34, 39.12], [-1.52, 4.34, 37.03], [-3.04, 2.89, 37.1], [-3.04, 5.79, 37.1], [-2.96, 5.73, 34.99], [-2.96, 2.96, 34.99], [-4.56, 4.34, 34.96], [-1.52, 4.34, 32.94], [-3.03, 2.89, 32.86], [-3.03, 5.8, 32.87], [-3.15, 0.06, 30.77], [-3.15, 2.81, 30.77], [-4.56, 4.34, 30.45], [-4.55, 1.45, 41.19], [-6.07, 5.79, 41.32], [-6.07, 2.89, 41.32], [-6.06, 2.88, 39.29], [-6.08, 5.79, 39.29], [-1.51, 1.44, 39.12], [-4.56, 1.44, 37.03], [-6.08, 5.79, 37.1], [-6.08, 2.89, 37.1], [-0.07, 2.95, 34.99], [-0.07, 5.73, 34.99], [-1.52, 1.44, 34.99], [-4.56, 1.44, 32.74], [-0.01, 5.8, 32.87], [-0.01, 2.89, 32.86], [-5.97, 2.81, 30.77], [-5.96, 0.07, 30.77], [-1.52, 1.44, 30.47]], "relaxed_positions_A": [[-1.52, 1.22, 6.68], [-1.52, 4.52, 6.7], [-3.04, 5.78, 6.96], [-1.52, 2.87, 7.56], [-3.04, 2.85, 8.62], [-3.04, 5.8, 8.85], [-1.52, 5.77, 9.87], [-0.0, 2.96, 10.57], [-1.52, 4.15, 10.71], [-1.52, 1.57, 10.78], [-3.04, 2.75, 12.6], [0.0, 0.14, 12.68], [-1.52, 1.35, 12.76], [-3.04, 4.34, 13.57], [-1.52, 4.3, 14.61], [-1.52, 1.48, 14.69], [-3.04, 1.44, 15.73], [-1.52, 4.43, 16.54], [-3.04, 5.64, 16.62], [-3.04, 3.03, 16.71], [-1.52, 4.21, 18.54], [-1.52, 1.6, 18.62], [-3.04, 2.81, 18.7], [-1.52, 5.8, 19.51], [-3.04, 5.76, 20.55], [-3.04, 2.94, 20.64], [-1.52, 2.9, 21.67], [0.0, 0.08, 22.48], [-1.52, 1.29, 22.56], [-1.52, 4.49, 22.65], [-3.06, 5.66, 24.5], [-6.06, 3.04, 24.59], [-1.52, 4.24, 24.61], [-3.09, 1.44, 25.47], [-1.52, 1.43, 26.45], [-1.52, 4.38, 26.52], [-3.02, 4.35, 27.56], [-1.52, 1.44, 28.31], [-2.94, 2.8, 28.58], [-2.94, 0.08, 28.59], [-4.56, 1.22, 6.68], [-4.56, 4.52, 6.7], [-0.0, 5.78, 6.96], [-4.56, 2.87, 7.56], [-0.0, 2.85, 8.62], [-0.0, 5.8, 8.85], [-4.56, 5.77, 9.87], [-3.04, 2.96, 10.57], [-4.56, 4.15, 10.71], [-4.56, 1.57, 10.78], [-6.08, 2.75, 12.6], [-3.04, 0.14, 12.68], [-4.56, 1.35, 12.76], [-6.08, 4.34, 13.57], [-4.56, 4.3, 14.61], [-4.56, 1.48, 14.69], [-6.08, 1.44, 15.73], [-4.56, 4.43, 16.54], [-6.08, 5.64, 16.62], [-6.08, 3.03, 16.71], [-4.56, 4.21, 18.54], [-4.56, 1.6, 18.62], [-6.08, 2.81, 18.7], [-4.56, 5.8, 19.51], [-6.08, 5.76, 20.55], [-6.08, 2.94, 20.64], [-4.56, 2.9, 21.67], [-3.04, 0.08, 22.48], [-4.56, 1.29, 22.56], [-4.56, 4.49, 22.65], [-6.06, 5.66, 24.5], [-3.06, 3.04, 24.59], [-4.56, 4.26, 24.62], [-6.03, 1.44, 25.47], [-4.56, 1.42, 26.62], [-4.56, 4.37, 26.59], [-0.02, 4.35, 27.56], [-4.56, 1.44, 28.67], [-0.1, 2.8, 28.58], [-0.1, 0.08, 28.59], [-1.51, 4.35, 41.18], [-3.04, 2.9, 41.31], [-3.03, 5.8, 41.31], [-3.02, 5.79, 39.29], [-3.04, 2.89, 39.29], [-4.56, 4.35, 39.12], [-1.52, 4.35, 37.03], [-3.04, 2.9, 37.09], [-3.04, 5.8, 37.09], [-3.04, 5.79, 35.0], [-3.04, 2.9, 35.0], [-4.56, 4.35, 34.95], [-1.52, 4.35, 32.77], [-3.04, 2.9, 32.9], [-3.04, 5.8, 32.9], [-3.08, -0.01, 30.8], [-3.08, 2.9, 30.8], [-4.56, 4.35, 30.48], [-4.55, 1.45, 41.18], [-6.08, 5.8, 41.31], [-6.07, 2.9, 41.31], [-6.06, 2.89, 39.29], [-6.08, 5.8, 39.29], [-1.52, 1.44, 39.12], [-4.56, 1.44, 37.03], [-6.08, 5.8, 37.09], [-6.08, 2.9, 37.09], [-0.0, 2.9, 35.0], [-0.0, 5.8, 35.0], [-1.52, 1.44, 34.95], [-4.56, 1.44, 32.75], [0.0, 5.79, 32.9], [0.0, 2.9, 32.9], [-6.04, 2.9, 30.8], [-6.04, -0.01, 30.8], [-1.52, 1.44, 30.44]], "largest_force_eV_per_A": 0.03}, "notes_on_the_results": {"known_limit": "Against measurements of liquid metals on crystals with a gap, this method's works of separation did worse than predicting no change. They are those of ideal, clean faces, and can be many times the measured ones, above all on diamond, SiC and nitrides. Our DFT code often warns that a k-mesh, which is shifted off Γ, lacks the crystal's symmetry. For 107 bulk crystals with that warning, the HSE06 gaps were within 0.1 eV of VASP's. Its effect on the slabs is untested. ", "warnings": ["The Fermi level has reached r²SCAN's own conduction band, whose carriers hold it back, so the barriers are less sure. The edges are read just behind the relaxed atoms.", "A negative barrier's size isn't reliable, since the edges were corrected after the charge had settled, and the k-mesh misses the band's extremum. It means that there is little or no barrier, and that the other is about the gap."]}, "run_times": ["structure search with the learned potential PET-MAD and D3 (116 atoms): 219 s on 16 vCPUs (AMD EPYC).", "r²SCAN+rVV10 potentials and edges of a bulk crystal in our DFT code (10 atoms): 6 s on 16 vCPUs (AMD EPYC).", "HSE06 band edges of a bulk crystal in our DFT code (10 atoms): 10 s on 16 vCPUs (AMD EPYC).", "r²SCAN+rVV10 relaxation of a slab in our DFT code, 5 runs (36 to 116 atoms): 74 to 1,024 s each on 16 vCPUs (Intel Xeon).", "r²SCAN+rVV10 single point of a slab in our DFT code, 5 runs (36 to 116 atoms): 42 to 458 s each on 16 vCPUs (Intel Xeon)."]}